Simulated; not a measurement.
{"series": "Guests at the Σ11 (332)[1-10] symmetric tilt boundary of Cu (fcc)", "what_changes": "the guest", "about": "These values are gathered from the members' own records, and the series may have further members that aren't given here. A pair of members is compared in the methods that have both. The methods disagree on it if two put it in opposite orders, each by more than any stated margin, and it's otherwise too close to tell if one is within that margin. Signs are counted likewise. A percentage is null where the mean size is within the margin. Agreement between methods doesn't show that they're right.", "quantities": [{"quantity": "segregation energy, in eV: the guest's lowest form at the boundary less its lowest in the bulk, so negative where it's bound", "methods_and_checks": [{"for": ["H", "C", "N", "O", "F", "Mg", "Al", "Si", "P", "S", "Cl", "Ti", "Ni", "Zn", "Zr", "Ru", "Pd", "Ag", "In", "Ta", "W", "Bi"], "about": "r²SCAN relaxations, from a learned potential's search, with the other methods as single points on those structures, scaled to their own lattices. They're at 0 K, with one guest in a small periodic cell. In our tests on 14 cases in metals, twice the area moved the lowest segregation energy by 0.04 eV on average (6% of the mean size, and at most 0.20 eV), and the change in the work of separation by 0.05 eV on average (5% of the mean size, and at most 0.39 eV). Harder searches on other potentials found a form over 0.05 eV lower, in the bulk or at the boundary, in none of 40 random cases, and on the faces in 1 of 40. This sort missed its lab check, of segregation energies in metals. Differences between guests' enthalpies in one metal were off by 0.43 eV, or 139% of their measured size. The median of three of our higher-energy boundaries stood for a polycrystal. Ours is the lowest site's energy at 0 K, while a measurement is made hot, and averages over many sites."}, {"for": ["Mn", "Co"], "about": "r²SCAN relaxations, from a learned potential's search, with the other methods as single points on those structures, scaled to their own lattices. They're at 0 K, with one guest in a small periodic cell. In our tests on 14 cases in metals, twice the area moved the lowest segregation energy by 0.04 eV on average (6% of the mean size, and at most 0.20 eV), and the change in the work of separation by 0.05 eV on average (5% of the mean size, and at most 0.39 eV). Harder searches on other potentials found a form over 0.05 eV lower, in the bulk or at the boundary, in none of 40 random cases, and on the faces in 1 of 40. This sort missed its lab check, of segregation energies in metals. Differences between guests' enthalpies in one metal were off by 0.43 eV, or 139% of their measured size. The median of three of our higher-energy boundaries stood for a polycrystal. Ours is the lowest site's energy at 0 K, while a measurement is made hot, and averages over many sites."}], "members": [{"member": "H", "note": "In PBEsol, at the boundary, there's no value. Another form or spin state lies over 0.05 eV below r²SCAN's lowest there, in that method.", "r²SCAN": -0.18, "RPBE": -0.13}, {"member": "C", "r²SCAN": -0.93, "PBEsol": -0.96, "RPBE": -0.64}, {"member": "N", "r²SCAN": -0.72, "PBEsol": -0.75, "RPBE": -0.5}, {"member": "O", "r²SCAN": -1.0, "PBEsol": -1.06, "RPBE": -0.84}, {"member": "F", "r²SCAN": -0.84, "PBEsol": -0.77, "RPBE": -0.71}, {"member": "Mg", "r²SCAN": -0.48, "PBEsol": -0.51, "RPBE": -0.41}, {"member": "Al", "r²SCAN": -0.12, "PBEsol": -0.16, "RPBE": -0.07}, {"member": "Si", "r²SCAN": -0.21, "PBEsol": -0.21, "RPBE": -0.21}, {"member": "P", "r²SCAN": -0.57, "PBEsol": -0.54, "RPBE": -0.51}, {"member": "S", "r²SCAN": -0.68, "PBEsol": -0.63, "RPBE": -0.58}, {"member": "Cl", "r²SCAN": -0.96, "PBEsol": -0.84, "RPBE": -0.82}, {"member": "Ti", "r²SCAN": -0.31, "PBEsol": -0.32, "RPBE": -0.23}, {"member": "Mn", "r²SCAN": -0.25, "PBEsol": -0.15, "RPBE": -0.15}, {"member": "Co", "r²SCAN": 0.0, "PBEsol": 0.01, "RPBE": 0.0}, {"member": "Ni", "r²SCAN": 0.0, "PBEsol": 0.0, "RPBE": 0.0}, {"member": "Zn", "r²SCAN": -0.13, "PBEsol": -0.14, "RPBE": -0.12}, {"member": "Zr", "r²SCAN": -0.85, "PBEsol": -0.85, "RPBE": -0.67}, {"member": "Ru", "r²SCAN": -0.06, "PBEsol": -0.06, "RPBE": 0.02}, {"member": "Pd", "r²SCAN": -0.26, "PBEsol": -0.24, "RPBE": -0.18}, {"member": "Ag", "r²SCAN": -0.47, "PBEsol": -0.45, "RPBE": -0.39}, {"member": "In", "r²SCAN": -0.67, "PBEsol": -0.69, "RPBE": -0.57}, {"member": "Ta", "r²SCAN": -0.42, "PBEsol": -0.45, "RPBE": -0.3}, {"member": "W", "r²SCAN": -0.21, "PBEsol": -0.24, "RPBE": -0.09}, {"member": "Bi", "r²SCAN": -1.13, "PBEsol": -1.14, "RPBE": -0.97}], "agreement": {"margin": 0.05, "RPBE against r²SCAN": {"on_each_member's_sign": {"agree": 21, "disagree": 0, "too_close_to_tell": 3}, "on_each_pair's_order": {"agree": 245, "disagree": 1, "too_close_to_tell": 30}, "mean_difference": 0.0992, "mean_absolute_difference_as_percent_of_the_mean_size": 20.8, "mean_absolute_difference_in_changes_between_members_as_percent_of_their_mean_size": 19.4}, "PBEsol against r²SCAN": {"on_each_member's_sign": {"agree": 21, "disagree": 0, "too_close_to_tell": 2}, "on_each_pair's_order": {"agree": 230, "disagree": 0, "too_close_to_tell": 23}, "mean_difference": 0.00522, "mean_absolute_difference_as_percent_of_the_mean_size": 6.4, "mean_absolute_difference_in_changes_between_members_as_percent_of_their_mean_size": 11.7}}}, {"quantity": "change in the ideal work of separation, in eV for each guest, when the boundary is parted into two free faces, with the guest in its lowest form on or just under either face", "methods_and_checks": [{"for": ["H", "C", "N", "O", "F", "Mg", "Al", "Si", "P", "S", "Cl", "Ti", "Ni", "Zn", "Zr", "Ru", "Pd", "Ag", "In", "Ta", "W", "Bi"], "about": "r²SCAN relaxations, from a learned potential's search, with the other methods as single points on those structures, scaled to their own lattices. They're at 0 K, with one guest in a small periodic cell. In our tests on 14 cases in metals, twice the area moved the lowest segregation energy by 0.04 eV on average (6% of the mean size, and at most 0.20 eV), and the change in the work of separation by 0.05 eV on average (5% of the mean size, and at most 0.39 eV). Harder searches on other potentials found a form over 0.05 eV lower, in the bulk or at the boundary, in none of 40 random cases, and on the faces in 1 of 40. This sort passed its lab check, of the sign of a guest's effect on cohesion in metals. Most of those measurements are loose, and the size of the change is unchecked."}, {"for": ["Mn", "Co"], "about": "r²SCAN relaxations, from a learned potential's search, with the other methods as single points on those structures, scaled to their own lattices. They're at 0 K, with one guest in a small periodic cell. In our tests on 14 cases in metals, twice the area moved the lowest segregation energy by 0.04 eV on average (6% of the mean size, and at most 0.20 eV), and the change in the work of separation by 0.05 eV on average (5% of the mean size, and at most 0.39 eV). Harder searches on other potentials found a form over 0.05 eV lower, in the bulk or at the boundary, in none of 40 random cases, and on the faces in 1 of 40. This sort passed its lab check, of the sign of a guest's effect on cohesion in metals. Most of those measurements are loose, and the size of the change is unchecked."}], "members": [{"member": "H", "note": "In PBEsol, at the boundary, there's no value. Another form or spin state lies over 0.05 eV below r²SCAN's lowest there, in that method.", "r²SCAN": -0.64, "RPBE": -0.56}, {"member": "C", "r²SCAN": 0.33, "PBEsol": 0.39, "RPBE": 0.26}, {"member": "N", "r²SCAN": -0.33, "PBEsol": -0.32, "RPBE": -0.36}, {"member": "O", "r²SCAN": -1.17, "PBEsol": -1.24, "RPBE": -1.25}, {"member": "F", "r²SCAN": -1.92, "PBEsol": -2.07, "RPBE": -1.89}, {"member": "Mg", "r²SCAN": -0.27, "PBEsol": -0.3, "RPBE": -0.01}, {"member": "Al", "r²SCAN": -0.05, "PBEsol": -0.01, "RPBE": 0.05}, {"member": "Si", "r²SCAN": -0.25, "PBEsol": -0.19, "RPBE": -0.1}, {"member": "P", "r²SCAN": -0.85, "PBEsol": -0.72, "RPBE": -0.64}, {"member": "S", "r²SCAN": -1.85, "PBEsol": -1.7, "RPBE": -1.6}, {"member": "Cl", "r²SCAN": -3.16, "PBEsol": -3.02, "RPBE": -2.95}, {"member": "Ti", "r²SCAN": 0.12, "PBEsol": 0.14, "RPBE": 0.07}, {"member": "Mn", "r²SCAN": 0.08, "PBEsol": 0.18, "RPBE": 0.18}, {"member": "Co", "r²SCAN": 0.0, "PBEsol": 0.04, "RPBE": 0.02}, {"member": "Ni", "r²SCAN": 0.01, "PBEsol": 0.01, "RPBE": 0.01}, {"member": "Zn", "r²SCAN": -0.15, "PBEsol": -0.15, "RPBE": -0.11}, {"member": "Zr", "r²SCAN": 0.33, "PBEsol": 0.38, "RPBE": 0.54}, {"member": "Ru", "r²SCAN": 0.1, "PBEsol": 0.11, "RPBE": 0.05}, {"member": "Pd", "r²SCAN": 0.08, "PBEsol": 0.11, "RPBE": 0.06}, {"member": "Ag", "r²SCAN": -0.29, "PBEsol": -0.24, "RPBE": -0.28}, {"member": "In", "r²SCAN": -0.65, "PBEsol": -0.61, "RPBE": -0.51}, {"member": "Ta", "r²SCAN": 0.21, "PBEsol": 0.25, "RPBE": 0.12}, {"member": "W", "r²SCAN": 0.15, "PBEsol": 0.19, "RPBE": 0.06}, {"member": "Bi", "r²SCAN": -2.06, "PBEsol": -1.88, "RPBE": -1.6}], "agreement": {"margin": 0.05, "RPBE against r²SCAN": {"on_each_member's_sign": {"agree": 19, "disagree": 0, "too_close_to_tell": 5}, "on_each_pair's_order": {"agree": 238, "disagree": 4, "too_close_to_tell": 34}, "mean_difference": 0.0746, "mean_absolute_difference_as_percent_of_the_mean_size": 18.3, "mean_absolute_difference_in_changes_between_members_as_percent_of_their_mean_size": 16.8}, "PBEsol against r²SCAN": {"on_each_member's_sign": {"agree": 20, "disagree": 0, "too_close_to_tell": 3}, "on_each_pair's_order": {"agree": 233, "disagree": 1, "too_close_to_tell": 19}, "mean_difference": 0.0409, "mean_absolute_difference_as_percent_of_the_mean_size": 10.0, "mean_absolute_difference_in_changes_between_members_as_percent_of_their_mean_size": 8.3}}}]}